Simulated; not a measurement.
{"material": "Fd-3m Ge(100) on Pa-3 RuTe₂(100)", "family": "junctions of semiconductors and insulators", "design": {"substrate": "RuTe2", "film": "Ge", "fit": 1}, "method": "One abrupt interface between two stoichiometric slabs in vacuum, at 0 K, with the film strained to the substrate. Indices are on the axes of each space group's standard setting. Each crystal was relaxed beforehand in r²SCAN+rVV10 in VASP. The learned potential PET-MAD ranked its faces and endings, and with D3 chose the arrangement, and but for magnetic metals and some other magnets set the film's thinning and inner displacements and each slab's far face, which DFT holds as they are. r²SCAN+rVV10 in our DFT code (PAW, 480 eV, dipole correction) relaxed up to 6 Å on each side of the interface, and the same atoms of each slab alone, for up to three pairs of endings. The values are those of the pair with the highest work of separation less the cost of its two cuts, which is the potential's less what the bare slabs gain in DFT. Band edges are those of the unstrained bulk crystals in HSE06, plus any spin–orbit shift from r²SCAN in VASP, lined up by the atoms' potentials in each slab's middle, and followed to the interface along any field there.", "check_against_measurements": {"summary": "The valence offsets were compared with published measurements on 103 pairs, whatever face was measured, and the conduction offsets on 40, many of them derived from measured gaps. They were 0.91 and 0.93 eV off (root mean square). Half of the valence offsets were within 0.38 eV, but 19 missed by over 1 eV, and the worst by 3.9 eV. Sorted afterwards, those with a face that is said to be made neutral by a partly filled plane, or with a warning of a field, did no better than predicting no change, and those with a gap of over 6 eV were about 1.2 eV off. The work and the dipole are unchecked. About a fifth of the library was added after this comparison: most of its magnets, ordered alloys and semimetals, every crystal of over 24 atoms, and those with Pr, Nd or a noble gas.", "properties": {"valence offset": {"bar": "missed, with a mean error in a change of 0.92 eV, against a bar of 0.35 and 1.76 for predicting no change", "least_change_taken_as_resolved": "0.95 eV"}, "conduction offset": {"bar": "missed, with a mean error in a change of 0.70 eV, against a bar of 0.35 and 1.42 for predicting no change", "least_change_taken_as_resolved": "0.95 eV"}}}, "known_limit": "Our DFT code often warns that a k-mesh, which is shifted off Γ, lacks the crystal's symmetry. For 107 bulk crystals with that warning, the HSE06 gaps were within 0.1 eV of VASP's. Its effect on the slabs is untested.", "warnings": ["Nothing tests how far the two crystals would react in time, or whether this interface could be grown. Other faces, endings or oxygen contents can give very different values."], "caution": "Some of these results are doubtful; see the notes after them.", "substrate": {"formula": "RuTe2", "space_group": "Pa-3", "lattice_lengths_A": [6.417, 6.417, 6.417], "face": "(100)", "cells_in_the_ending": 1, "outer_planes_before_relaxing": "Te₂, Ru₂ at 0.8 Å, Te₂ at 1.6 Å", "on_the_relaxed_bare_face": "each element's outermost atom lies at a depth of 0.0 Å for Te and 0.9 Å for Ru", "hse06_gap_eV": 0.7, "r2scan_rvv10_gap_without_spin_orbit_coupling_eV": 0.26, "spin_orbit_coupling_included": true, "bare_ionisation_energy_eV": 5.64, "bare_electron_affinity_eV": 4.94}, "film": {"formula": "Ge", "space_group": "Fd-3m", "lattice_lengths_A": [5.658, 5.658, 5.658], "face": "(100)", "cells_in_the_ending": 1, "outer_planes_before_relaxing": "Ge, Ge at 1.4 Å, Ge at 2.8 Å", "note": "The lattice lengths are the unstrained crystal's, and the bare levels the strained film's.", "hse06_gap_eV": 0.67, "r2scan_rvv10_gap_without_spin_orbit_coupling_eV": 0.44, "spin_orbit_coupling_included": true, "bare_ionisation_energy_eV": 4.49, "bare_electron_affinity_eV": 3.82}, "fit": "5 cells of Ge(100) on 2 of RuTe₂(100), with [031] along [011], in 82.4 Å² and 174 atoms; the film is strained by +1.4% and +1.4% in the plane and −1.3% along its normal", "values": {"valence_offset_eV": 1.17, "conduction_offset_eV": 1.14, "work_of_separation_J_per_m2": 1.43, "shortest_distance_across_A": 2.55, "interface_dipole_eV": 0.03, "alignment": "a broken gap (type III), with the lower conduction edge in RuTe₂ and the higher valence edge in Ge"}, "standard_errors": {"valence_offset_eV": 0.2, "conduction_offset_eV": 0.2, "interface_dipole_eV": 0.2}, "definitions": {"valence_offset_eV": "The film's valence edge less the substrate's.", "conduction_offset_eV": "The film's conduction edge less the substrate's.", "work_of_separation_J_per_m2": "The energy to part the interface into two relaxed slabs, with the film still strained.", "shortest_distance_across_A": "The shortest distance between an atom of the substrate and one of the film.", "interface_dipole_eV": "How far joining raises the film's levels against the substrate's, from where a common vacuum level puts them.", "standard_errors": "Rough allowances for tied endings, a field in a slab, charge in r²SCAN's bands or a semimetal's gap on the k-mesh. They aren't statistical, and leave out the method's own error."}, "search": ["the learned potential PET-MAD, with D3's dispersion, relaxed 32 placings, and has a work of separation of 1.42 J/m² for this one", "RuTe₂ ends, before relaxing and in one cell of its face, in Te₂, Ru₂ at 0.8 Å, Te₂ at 1.6 Å", "Ge ends, before relaxing and in one cell of its face, in Ge, Ge at 1.4 Å, Ge at 2.8 Å", "the far face of Ge, away from the interface, is capped with hydrogen, which the count of atoms includes"], "other_endings": [], "bonding": "shortest distance across 2.55 Å (Ge–Ru, the film's atom first); contacts within 1.17 times their covalent radii and 0.7 Å of both atoms' shortest: Ge–Ru 3.6 per nm² at 2.55–2.56 Å, Ge–Te 2.4 per nm² at 2.59–2.61 Å", "structure": {"cell_A": [[6.417, 6.417, 0.0], [-6.417, 6.417, 0.0], [0.0, 0.0, 57.6]], "symbols": "Te Te Ru Ru Te Te Te Te Ru Ru Te Te Te Te Ru Ru Te Te Te Te Ru Ru Te Te Te Te Ru Ru Te Te Te Te Ru Ru Te Te Te Te Ru Ru Te Te Te Te Ru Ru Te Te Te Te Ru Ru Te Te Te Te Ru Ru Te Te Te Te Ru Ru Te Te Te Te Ru Ru Te Te Te Te Ru Ru Te Te Te Te Ru Ru Te Te Ge Ge Ge Ge Ge Ge Ge Ge Ge Ge Ge Ge Ge Ge Ge Ge H H Ge Ge Ge Ge Ge Ge Ge Ge Ge Ge Ge Ge Ge Ge Ge Ge H H Ge Ge Ge Ge Ge Ge Ge Ge Ge Ge Ge Ge Ge Ge Ge Ge H H Ge Ge Ge Ge Ge Ge Ge Ge Ge Ge Ge Ge Ge Ge Ge Ge H H Ge Ge Ge Ge Ge Ge Ge Ge Ge Ge Ge Ge Ge Ge Ge Ge H H", "substrate_atoms": 84, "positions_from_the_learned_potential_A": [[4.05, 5.57, 6.59], [-0.86, 8.78, 6.59], [6.34, 6.48, 7.56], [-3.14, 9.69, 7.56], [-4.03, 7.26, 8.14], [0.81, 4.05, 8.14], [4.04, 4.05, 9.83], [-0.83, 7.26, 9.83], [-0.01, 3.21, 10.62], [-3.2, 6.41, 10.62], [2.39, 2.39, 11.43], [0.81, 5.6, 11.43], [4.02, 5.6, 13.01], [-0.81, 8.81, 13.01], [0.0, 0.0, 13.82], [3.21, 3.21, 13.82], [-4.02, 7.23, 14.64], [0.81, 4.02, 14.64], [4.02, 4.02, 16.22], [-0.81, 7.23, 16.22], [0.0, 3.21, 17.03], [-3.21, 6.42, 17.03], [2.39, 2.39, 17.85], [0.81, 5.6, 17.85], [4.02, 5.6, 19.43], [-0.81, 8.81, 19.43], [0.0, 0.0, 20.24], [3.21, 3.21, 20.24], [-4.02, 7.23, 21.06], [0.81, 4.02, 21.06], [-2.39, 10.45, 22.63], [-0.82, 7.23, 22.64], [0.0, 3.21, 23.45], [-3.21, 6.4, 23.46], [-4.0, 8.82, 24.25], [0.8, 5.62, 24.25], [4.02, 5.62, 25.83], [-0.77, 8.81, 25.91], [0.01, 12.79, 26.51], [-3.11, 9.68, 26.68], [-4.11, 7.27, 27.29], [0.94, 4.09, 27.32], [-2.36, 5.57, 6.59], [-0.86, 2.36, 6.59], [-0.08, 6.48, 7.56], [-3.14, 3.27, 7.56], [2.39, 7.26, 8.14], [0.81, 10.47, 8.14], [-2.38, 4.05, 9.83], [-0.83, 0.84, 9.83], [-0.01, 9.62, 10.62], [3.21, 6.41, 10.62], [2.39, 8.81, 11.43], [-5.6, 5.6, 11.43], [-2.39, 5.6, 13.01], [-0.81, 2.39, 13.01], [0.0, 6.42, 13.82], [3.21, 9.63, 13.82], [2.39, 7.23, 14.64], [0.81, 10.44, 14.64], [-2.39, 4.02, 16.22], [5.6, 7.23, 16.22], [0.0, 9.63, 17.03], [3.21, 6.42, 17.03], [2.39, 8.81, 17.85], [-5.6, 5.6, 17.85], [-2.39, 5.6, 19.43], [-0.81, 2.39, 19.43], [0.0, 6.42, 20.24], [3.21, 9.63, 20.24], [2.39, 7.23, 21.06], [0.81, 10.44, 21.06], [-2.39, 4.02, 22.64], [-0.82, 0.82, 22.62], [0.0, 9.62, 23.46], [3.2, 6.42, 23.44], [2.4, 8.81, 24.27], [0.82, 12.0, 24.23], [-2.38, 5.52, 25.91], [-0.81, 2.35, 25.85], [-0.04, 6.42, 26.68], [3.26, 9.5, 26.69], [2.31, 7.2, 27.47], [0.85, 10.51, 27.5], [-2.25, 6.65, 50.06], [-1.62, 4.72, 48.7], [-3.54, 4.08, 47.31], [-4.19, 6.01, 45.91], [-2.26, 6.64, 44.51], [-2.9, 8.57, 43.11], [-4.83, 7.93, 41.72], [-4.19, 6.0, 40.32], [-2.26, 6.64, 38.93], [-1.62, 4.72, 37.53], [-3.54, 4.08, 36.13], [-4.19, 6.0, 34.74], [-2.29, 6.72, 33.41], [-1.67, 4.72, 32.17], [-3.46, 4.08, 30.6], [-3.28, 6.33, 29.58], [-3.38, 6.28, 51.01], [-1.1, 7.03, 50.99], [2.88, 4.09, 50.06], [-2.9, 8.57, 48.7], [-4.83, 7.93, 47.31], [0.95, 3.44, 45.91], [2.87, 4.08, 44.51], [2.23, 6.0, 43.11], [0.31, 5.36, 41.72], [0.95, 3.44, 40.32], [2.87, 4.08, 38.93], [-2.9, 8.57, 37.53], [-4.83, 7.93, 36.13], [0.95, 3.44, 34.74], [2.87, 4.2, 33.33], [-2.86, 8.69, 32.01], [-4.8, 7.93, 30.72], [0.2, 3.23, 29.63], [1.76, 3.71, 51.01], [4.03, 4.46, 50.99], [0.32, 11.79, 50.06], [0.95, 9.86, 48.7], [-0.98, 9.22, 47.31], [-1.62, 11.14, 45.91], [0.31, 11.78, 44.51], [-0.34, 0.87, 43.11], [4.16, 6.64, 41.72], [-1.62, 11.14, 40.32], [0.31, 11.78, 38.93], [0.95, 9.85, 37.53], [-0.98, 9.21, 36.13], [-1.62, 11.14, 34.74], [0.31, 11.71, 33.31], [0.91, 9.82, 31.81], [-1.0, 9.05, 30.39], [-1.95, 10.63, 28.73], [-0.81, 11.41, 51.01], [-4.95, 5.75, 50.99], [-0.97, 2.8, 50.06], [-0.34, 0.87, 48.7], [4.16, 6.65, 47.31], [3.51, 8.57, 45.91], [-0.98, 2.79, 44.51], [-1.62, 4.72, 43.11], [-3.54, 4.08, 41.72], [3.51, 8.57, 40.32], [-0.98, 2.79, 38.93], [-0.34, 0.87, 37.53], [4.16, 6.64, 36.13], [3.51, 8.57, 34.74], [-0.96, 2.69, 33.34], [-0.41, 0.7, 31.85], [4.19, 6.62, 30.06], [-2.2, 2.65, 29.0], [-2.09, 2.43, 51.01], [0.18, 3.18, 50.99], [1.6, 7.94, 50.06], [2.23, 6.01, 48.7], [0.31, 5.37, 47.31], [-0.34, 7.29, 45.91], [1.59, 7.93, 44.51], [0.95, 9.85, 43.11], [-0.98, 9.21, 41.72], [-0.34, 7.29, 40.32], [1.59, 7.93, 38.93], [2.23, 6.0, 37.53], [0.31, 5.36, 36.13], [-0.34, 7.29, 34.74], [1.61, 7.93, 33.27], [2.3, 6.07, 31.76], [0.17, 5.39, 30.74], [-0.83, 6.9, 29.06], [0.47, 7.56, 51.01], [2.75, 8.31, 50.99]], "relaxed_positions_A": [[4.05, 5.57, 6.59], [-0.86, 8.78, 6.59], [6.34, 6.48, 7.56], [-3.14, 9.69, 7.56], [-4.03, 7.26, 8.14], [0.81, 4.05, 8.14], [4.04, 4.05, 9.83], [-0.83, 7.26, 9.83], [-0.01, 3.21, 10.62], [-3.2, 6.41, 10.62], [2.39, 2.39, 11.43], [0.81, 5.6, 11.43], [4.02, 5.6, 13.01], [-0.81, 8.81, 13.01], [0.0, 0.0, 13.82], [3.21, 3.21, 13.82], [-4.02, 7.23, 14.64], [0.81, 4.02, 14.64], [4.02, 4.02, 16.22], [-0.81, 7.23, 16.22], [0.0, 3.21, 17.03], [-3.21, 6.42, 17.03], [2.39, 2.39, 17.85], [0.81, 5.6, 17.85], [4.02, 5.6, 19.43], [-0.81, 8.81, 19.43], [0.0, 0.0, 20.24], [3.21, 3.21, 20.24], [-4.02, 7.23, 21.06], [0.81, 4.02, 21.06], [-2.39, 10.45, 22.64], [-0.83, 7.24, 22.63], [-0.0, 3.21, 23.45], [-3.21, 6.41, 23.46], [-4.01, 8.82, 24.26], [0.79, 5.62, 24.24], [4.02, 5.64, 25.83], [-0.77, 8.82, 25.91], [0.02, 12.8, 26.52], [-3.12, 9.7, 26.69], [-4.07, 7.29, 27.32], [0.92, 4.11, 27.32], [-2.36, 5.57, 6.59], [-0.86, 2.36, 6.59], [-0.08, 6.48, 7.56], [-3.14, 3.27, 7.56], [2.39, 7.26, 8.14], [0.81, 10.47, 8.14], [-2.38, 4.05, 9.83], [-0.83, 0.84, 9.83], [-0.01, 9.62, 10.62], [3.21, 6.41, 10.62], [2.39, 8.81, 11.43], [-5.6, 5.6, 11.43], [-2.39, 5.6, 13.01], [-0.81, 2.39, 13.01], [0.0, 6.42, 13.82], [3.21, 9.63, 13.82], [2.39, 7.23, 14.64], [0.81, 10.44, 14.64], [-2.39, 4.02, 16.22], [5.6, 7.23, 16.22], [0.0, 9.63, 17.03], [3.21, 6.42, 17.03], [2.39, 8.81, 17.85], [-5.6, 5.6, 17.85], [-2.39, 5.6, 19.43], [-0.81, 2.39, 19.43], [0.0, 6.42, 20.24], [3.21, 9.63, 20.24], [2.39, 7.23, 21.06], [0.81, 10.44, 21.06], [-2.4, 4.02, 22.64], [-0.82, 0.82, 22.63], [-0.0, 9.62, 23.46], [3.2, 6.42, 23.44], [2.4, 8.82, 24.29], [0.82, 12.01, 24.23], [-2.38, 5.54, 25.9], [-0.81, 2.37, 25.84], [-0.04, 6.43, 26.65], [3.26, 9.52, 26.71], [2.3, 7.21, 27.49], [0.86, 10.52, 27.49], [-2.22, 6.67, 50.06], [-1.59, 4.74, 48.7], [-3.51, 4.1, 47.31], [-4.16, 6.02, 45.91], [-2.23, 6.66, 44.51], [-2.87, 8.58, 43.11], [-4.8, 7.94, 41.72], [-4.16, 6.02, 40.32], [-2.23, 6.66, 38.92], [-1.59, 4.73, 37.53], [-3.51, 4.09, 36.13], [-4.16, 6.02, 34.74], [-2.26, 6.73, 33.41], [-1.64, 4.74, 32.17], [-3.42, 4.05, 30.61], [-3.27, 6.3, 29.6], [-3.35, 6.3, 51.01], [-1.07, 7.04, 50.99], [2.91, 4.1, 50.06], [-2.87, 8.59, 48.7], [-4.8, 7.95, 47.31], [0.98, 3.45, 45.91], [2.9, 4.09, 44.51], [2.26, 6.02, 43.11], [0.34, 5.37, 41.72], [0.98, 3.45, 40.32], [2.9, 4.09, 38.92], [-2.87, 8.58, 37.53], [-4.8, 7.94, 36.13], [0.98, 3.45, 34.74], [2.91, 4.21, 33.33], [-2.83, 8.7, 32.02], [-4.75, 7.93, 30.74], [0.23, 3.21, 29.65], [1.79, 3.73, 51.01], [4.06, 4.48, 50.99], [0.35, 11.8, 50.06], [0.98, 9.87, 48.7], [-0.95, 9.23, 47.31], [-1.59, 11.15, 45.91], [0.34, 11.79, 44.51], [-0.3, 0.88, 43.11], [4.19, 6.66, 41.72], [-1.59, 11.15, 40.32], [0.34, 11.79, 38.92], [0.98, 9.87, 37.53], [-0.95, 9.23, 36.13], [-1.59, 11.15, 34.74], [0.34, 11.72, 33.32], [0.93, 9.82, 31.83], [-0.97, 9.04, 30.4], [-1.97, 10.63, 28.77], [-0.78, 11.43, 51.01], [-4.92, 5.76, 50.99], [-0.94, 2.82, 50.06], [-0.3, 0.89, 48.7], [4.19, 6.66, 47.31], [3.54, 8.59, 45.91], [-0.95, 2.81, 44.51], [-1.59, 4.73, 43.11], [-3.51, 4.09, 41.72], [3.55, 8.58, 40.32], [-0.95, 2.81, 38.92], [-0.3, 0.88, 37.53], [4.19, 6.66, 36.13], [3.55, 8.58, 34.74], [-0.94, 2.71, 33.34], [-0.38, 0.72, 31.88], [4.25, 6.63, 30.1], [-2.17, 2.62, 29.02], [-2.06, 2.45, 51.01], [0.21, 3.19, 50.99], [1.63, 7.95, 50.06], [2.26, 6.02, 48.7], [0.34, 5.38, 47.31], [-0.31, 7.3, 45.91], [1.62, 7.94, 44.51], [0.98, 9.87, 43.11], [-0.95, 9.23, 41.72], [-0.3, 7.3, 40.32], [1.62, 7.94, 38.92], [2.26, 6.02, 37.53], [0.34, 5.37, 36.13], [-0.3, 7.3, 34.74], [1.64, 7.93, 33.27], [2.34, 6.07, 31.77], [0.21, 5.4, 30.72], [-0.83, 6.89, 29.05], [0.5, 7.58, 51.01], [2.78, 8.33, 50.99]], "largest_force_eV_per_A": 0.079}, "notes_on_the_results": {"warnings": ["In r²SCAN's narrower gaps the two crystals' bands overlap, so charge that passes between them may make the offsets too small.", "Alone, the slab of Ge has rearranged, moving an atom of Ge by 1.2 Å. Its bare levels are that slab's, and the work is measured against it."]}, "run_times": ["structure search with the learned potential PET-MAD and D3 (174 atoms): 301 s on 16 vCPUs (AMD EPYC).", "r²SCAN+rVV10 potentials and edges of a bulk crystal in our DFT code, 2 runs (2 to 12 atoms): 3 to 9 s each on 16 vCPUs (AMD EPYC).", "HSE06 band edges of a bulk crystal in our DFT code, 2 runs (2 to 12 atoms): 4 to 16 s each on 16 vCPUs (AMD EPYC, Intel Xeon).", "r²SCAN+rVV10 relaxation of a slab in our DFT code, 3 runs (84 to 174 atoms): 177 to 626 s each on 16 vCPUs (AMD EPYC, Intel Xeon).", "r²SCAN+rVV10 single point of a slab in our DFT code (174 atoms): 415 s on 60 vCPUs (Intel Xeon).", "r²SCAN+rVV10 single point of a slab in our DFT code, 2 runs (84 to 90 atoms): 132 to 261 s each on 16 vCPUs (AMD EPYC, Intel Xeon)."]}